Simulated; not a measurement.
{"series": "Competing phases: perovskite SrTiO₃ with 6 M for Sr and 6 Al for Ti in 8 formula units, with its cations in a quasi-random order, stress-free", "what_changes": "M", "about": "These values are gathered from the members' own records, and the series may have further members that aren't given here. A pair of members is compared in the methods that have both. The methods disagree on it if two put it in opposite orders, each by more than any stated margin, and it's otherwise too close to tell if one is within that margin. Signs are counted likewise. A percentage is null where the mean size is within the margin. Agreement between methods doesn't show that they're right.", "quantities": [{"quantity": "its energy over the compounds into which it could split, in meV per formula unit", "methods_and_checks": ["DFT in VASP at 0 K, in small ordered cells, from structures that the learned potential PET-MAD proposed. Each functional has its own relaxations, but for HSE06, which is on the r²SCAN+rVV10 structures. For such cells it has no check against measurements. A doped cell is one arrangement in one shape of cell, either of which can decide the sign of a change."], "members": [{"member": "La", "note": "As the cell repeats, its remaining Sr and Ti atoms form endless rows of sites under 4 Å apart.", "r²SCAN+rVV10": 50.0, "PBEsol": 38.2, "LDA": 37.0, "HSE06": 44.9}, {"member": "Nd", "note": "As the cell repeats, its remaining Sr and Ti atoms form endless rows of sites under 4 Å apart. ", "r²SCAN+rVV10": 73.1, "PBEsol": 59.3, "LDA": 56.8, "HSE06": 74.3}, {"member": "Y", "note": "As the cell repeats, its remaining Sr and Ti atoms form endless rows of sites under 4 Å apart.", "r²SCAN+rVV10": 167.7, "PBEsol": 151.5, "LDA": 147.3, "HSE06": 174.1}], "agreement": {"margin": 1.5, "all methods": {"on_each_member's_sign": {"agree": 3, "disagree": 0}, "on_each_pair's_order": {"agree": 3, "disagree": 0}}, "PBEsol against r²SCAN+rVV10": {"on_each_member's_sign": {"agree": 3, "disagree": 0}, "on_each_pair's_order": {"agree": 3, "disagree": 0}, "mean_difference": -13.9, "mean_absolute_difference_as_percent_of_the_mean_size": 14.4, "mean_absolute_difference_in_changes_between_members_as_percent_of_their_mean_size": 3.7}, "LDA against r²SCAN+rVV10": {"on_each_member's_sign": {"agree": 3, "disagree": 0}, "on_each_pair's_order": {"agree": 3, "disagree": 0}, "mean_difference": -16.6, "mean_absolute_difference_as_percent_of_the_mean_size": 17.1, "mean_absolute_difference_in_changes_between_members_as_percent_of_their_mean_size": 6.3}, "HSE06 against r²SCAN+rVV10": {"on_each_member's_sign": {"agree": 3, "disagree": 0}, "on_each_pair's_order": {"agree": 3, "disagree": 0}, "mean_difference": 0.833, "mean_absolute_difference_as_percent_of_the_mean_size": 4.4, "mean_absolute_difference_in_changes_between_members_as_percent_of_their_mean_size": 9.8}}}]}